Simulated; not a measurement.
{"formula": "Mn2Al3Si", "space_group": "Fd-3m", "property": "Bader charges", "method": {"name": "r²SCAN, with Bader's analysis of the density", "program": "our DFT code", "known_error": "In our tests on over 100 crystals, our DFT code's and VASP's mean charges of an element differed by 0.01 e in the median, and by about 0.3 e at most, in perchlorates, where our DFT code's match a calculation with all the electrons."}, "notes": ["Sites are numbered by element in the order of the structure's list, and are given only where an element's atoms differ by 0.05 e or more.", "A range is over the atoms of one site, which the magnetic order or its distortion makes unlike.", "A Bader charge is not an oxidation state: in a salt it's usually smaller, and in an alloy it also counts how the atoms share the space.", "Our own script averages the atoms' charges, and gives any maximum of the density on a bond between two like atoms of a non-metal or metalloid to those atoms.", "Electrons between the atoms, as in an electride, count as an atom's unless the density has a maximum there.", "The remaining notes are on the crystal's structure and ground state.", "r²SCAN can give a metal moments that are too large, or that the real one lacks, and can choose the wrong order."], "caution": "The crystal's structure or ground state is in some doubt; see the notes after the results.", "values": {"mean_charges_e": {"Mn": -1.22, "Al": 1.19, "Si": -1.12}, "charges_of_unlike_sites_e": {"Mn": {"from": -1.26, "to": -1.11}, "Si": {"from": -1.25, "to": -1.08}}, "mean_basin_volumes_Å3": {"Mn": 17.5, "Al": 10.5, "Si": 16.4}}, "structure": {"origin_choice": 2, "cell": {"a": 10.984}, "sites": [["Mn", "32e", 0.2132, 0.2132, 0.2132], ["Al", "48f", 0.4281, 0.125, 0.125], ["Si", "16c", 0, 0, 0]], "relaxed_in": "r²SCAN", "starting_structure": "a guess, made by putting other elements into another crystal's structure, and relaxing or resizing it with learned potentials"}, "ground_state": {"method": "r²SCAN", "program": "our DFT code", "energy_above_hull_meV_per_atom": 57, "magnetic_order": "antiferromagnetic"}, "notes_on_the_results": {"notes": ["The remaining notes are on the crystal's structure and ground state.", "In its magnetic order, a distortion strains the crystal by up to 0.8% and shifts atoms by up to 0.04 Å, which is averaged out in the structure that is given."]}, "run_times": {"this_property": ["Our DFT code, r²SCAN single point with Bader charges (48 atoms, 256 k-points, spin-polarised): 2.6 min on 16 vCPUs (AMD EPYC)."]}}